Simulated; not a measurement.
{"reaction": "Rh(Me-amd)(CO)2 + Si2H6 → Rh(Me-amd)(SiH3)2(CO)2", "what": "Oxidative addition in the gas: the metal inserts into the Si–SiH3 bond of Si2H6.", "abbreviations": {"Me-amd": "N,N'-dimethylacetamidinate, C4H9N2"}, "about": "One reaction of two uncharged molecules in the gas. The first is a precursor for atomic layer or chemical vapour deposition, a fragment of one or the product of its earlier exchanges, and the other a co-reactant, etchant, by-product or radical that it may meet. Such reactions run where doses overlap, and are only analogues of those on a surface. The reaction was listed by rule, so the same pair may react faster in another way, and its molecules may never have been made. Each is taken as a monomer, though some, such as BH3 and many of Al's, dimerise. Formulas show which atoms are joined, and no multiple bonds.", "method": {"program": "PySCF 2.15.1, in Gaussian basis sets with density fitting. Elements beyond Kr have scalar-relativistic core potentials, and lighter ones no relativity.", "search": "The learned potential OrbMol-v2 searched each molecule's shapes, conformers and spins. It sought the path from random guesses with the bonds half made, and by drawing the free molecules together, and followed each saddle down on both sides. Isomers of one complex are taken to interconvert freely.", "structures": "The lowest few forms of each molecule and the lowest path's saddles were relaxed in ωB97X-D3(BJ), in def2-TZVP with def2-SVP on C and H. So were that path's intermediates, and the reactants' complex and the deepest one where the potential binds them by over 34 kJ/mol, in one whole spin. That functional also gave the harmonic vibrations (by finite differences), the dipoles, the Mayer bond orders and the Hirshfeld charges, whose free atoms are spherical, spin-restricted Hartree–Fock ones.", "energies": "Single points on those structures in def2-TZVPD, with no counterpoise correction. ωB97M-V is the main method, and each molecule has the spin that is lowest in it. Open shells are unrestricted, and so is a singlet saddle, pair's complex or molecule with a partly filled d shell, where ωB97X-D3(BJ) finds that lower. Those states were tested for stability only in that functional, from which the others start. The d⁰ molecules of Cr, Ru and Os were tested too, unless a doubt says otherwise, but are taken as open shells only where all four functionals prefer that by 8 kJ/mol or more, since exact exchange favours it. Other singlet molecules are restricted and untested. r²SCAN has no exact exchange, and usually puts barriers too low. Spin–orbit coupling is left out, but for the levels of free O, OH and halogen atoms, which are from separate first-order PBE0 runs in our DFT code.", "thermal_terms": "Ideal gases at 1 bar, of rigid rotors with unscaled harmonic vibrations, each in one conformer. The entropy of modes under about 100 cm⁻¹ is damped by Grimme's formula. All the methods share these terms.", "rates": "Transition-state theory from the free reactants over each saddle, with Eckart's tunnelling. That is in series with their meeting, as hard spheres 5 Å across, and with the products' parting, by detailed balance with such a meeting (or for a single product, with its falling apart at kT/h). They're forward rates, in the limit of high pressure, with any complex in a steady state. An error of 10 kJ/mol changes one eightfold at 300 °C. The shared entropies' error can be tenfold too, and isn't in the spread."}, "known_errors": ["Against measurements on small molecules, ωB97M-V missed three of our five marks. Its reaction enthalpies are off by 7 kJ/mol on average (8%) in 27 cases with no transition metal, which passed, and by 20 (24%) in 14 with one, which missed. Its 16 rates of abstraction are off threefold on average, which passed. Its 12 other rates are off twentyfold, and their changes between like cases by 106%, which missed. The worst are its only two of transition metals: Ti(NMe2)4 with NH3 is ten million times too slow, for no known reason, and Fe(CO)4 with H2, which changes spin, 20,000 times too fast. Its 20 activation energies are off by 7 kJ/mol (42%), which missed. In that order CCSD(T), which lacks that Ti case, is off by 6%, 16%, elevenfold, eightfold and 21%. Four more cases have no calculated rate. Nearly all the rates are of silanes and germanes, and none is of Mo, W, Ru, Rh or Ir, nor of an exchange between centres, a silylation, an addition to an oxo or a transfer of O.", "In 47 random cases with a rate, most of them small, a separate search from other random starts gave one over ten times higher in 1 (2%), by 300,000 times, and over ten times lower in 2.", "DFT refines only the potential's lowest saddle for a stage, unless that fails. "], "molecules": {"Rh(Me-amd)(CO)2": {"spin": "singlet", "charges_e": ["Rh +0.22"], "dipole_D": 3.68, "symmetry_number": 1}, "Si2H6": {"spin": "singlet", "reacting_bonds": ["Si–Si 2.33 Å, order 0.95"], "charges_e": ["Si +0.20"], "dipole_D": 0.0, "symmetry_number": 6}, "Rh(Me-amd)(SiH3)2(CO)2": {"spin": "singlet", "reacting_bonds": ["Rh–Si 2.34 Å, order 0.87", "Rh–Si 2.34 Å, order 0.83"], "charges_e": ["Rh +0.25"], "dipole_D": 4.46, "symmetry_number": 1}}, "the_parted_bond_in_the_product": "Si–Si 3.06 Å, order 0.10", "reaction_enthalpy_at_298_K_kJ_mol": {"ωB97M-V": -68.0, "PW6B95-D3(BJ)": -53.8, "PBE0-D3(BJ)": -57.4, "r²SCAN-D4": -58.8, "range": "14.2 kJ/mol, 24% of their mean size", "signs": "agree"}, "of_which_zero_point_kJ_mol": 6.6, "reaction_entropy_at_298_K_J_mol_K": -161.7, "ωB97M-V_reaction_free_energy_at_1_bar_kJ_mol": {"100 °C": -6.9, "200 °C": 10.3, "300 °C": 27.3, "400 °C": 44.3}, "paths": [{"whole_spin": "singlet", "tries": 176, "path": "The lowest found. A lower one may exist.", "stages": [{"saddle_between": "the reactants' complex and the product, by descents in DFT", "imaginary_mode_cm-1": "199i", "enthalpy_over_the_free_reactants_at_298_K_kJ_mol": {"ωB97M-V": 40.4, "PW6B95-D3(BJ)": 38.4, "PBE0-D3(BJ)": 36.0, "r²SCAN-D4": 36.8, "range": "4.4 kJ/mol, 12% of their mean size", "signs": "agree"}, "of_which_zero_point_kJ_mol": 5.7, "entropy_at_298_K_J_mol_K": -175.5, "parting": ["Si–Si 2.42 Å, order 0.77"], "forming": ["Rh–Si 2.60 Å, order 0.38", "Rh–Si 2.77 Å, order 0.28"], "charge_on_the_first_reactants_atoms_e": 0.17, "structure_Å": "Rh 0.00 0.00 0.00; C -2.18 2.17 1.44; H -2.99 1.70 0.85; H -2.55 2.24 2.48; H -2.03 3.19 1.05; N -1.00 1.35 1.34; C 0.11 1.54 2.03; C 0.31 2.56 3.11; H -0.62 3.08 3.36; H 1.05 3.31 2.78; H 0.71 2.09 4.02; N 1.05 0.69 1.63; C 2.43 0.76 2.04; H 2.98 1.58 1.55; H 2.53 0.88 3.13; H 2.93 -0.19 1.77; C -1.21 -0.27 -1.42; O -1.97 -0.40 -2.26; C 1.46 -0.28 -1.14; O 2.39 -0.45 -1.79; Si 0.30 -2.39 0.98; H 0.09 -3.32 -0.16; H 0.12 -3.21 2.22; H 1.75 -2.04 1.05; Si -1.80 -1.36 1.60; H -1.67 -0.86 2.99; H -2.40 -2.73 1.67; H -2.81 -0.59 0.84"}]}], "rates": {"°C": [100, 200, 300, 400], "log10_rate_constant_cm3_per_molecule_and_s": {"ωB97M-V": [-21.3, -20.0, -19.1, -18.4], "PW6B95-D3(BJ)": [-21.0, -19.7, -18.9, -18.3], "PBE0-D3(BJ)": [-20.7, -19.5, -18.7, -18.1], "r²SCAN-D4": [-20.8, -19.6, -18.7, -18.1], "range": [0.6, 0.5, 0.4, 0.3]}, "ωB97M-V_log10_chance_per_collision": [-11.8, -10.5, -9.7, -9.0], "ωB97M-V_limited_at_300_°C_by": "a saddle", "ωB97M-V_tunnelling_factor_at_the_highest_saddle": [1.0, 1.0, 1.0, 1.0]}, "doubts": ["A single product has to lose its energy in collisions, so at a reactor's low pressure the rate can be far lower, or the product may fall apart in another way."], "run_times": ["search over shapes, conformers and spins, with the learned potential OrbMol-v2, 2 runs (8 to 20 atoms): 16 to 113 s each on 4 vCPUs (AMD EPYC, Intel Xeon).", "ωB97X-D3(BJ) relaxations and vibrations, and single points in four functionals, in PySCF, 2 runs (20 to 28 atoms): 1,319 to 9,517 s each on 16 vCPUs (AMD EPYC, Intel Xeon).", "ωB97X-D3(BJ) relaxations and vibrations, and single points in four functionals, in PySCF (8 atoms): 60 s on 4 vCPUs (AMD EPYC).", "search over shapes, conformers and spins, with the learned potential OrbMol-v2 (28 atoms): 223 s on 16 vCPUs (AMD EPYC).", "search for a reaction's path, with the learned potential OrbMol-v2, 2 runs (28 atoms): 1,268 to 1,670 s each on 16 vCPUs (AMD EPYC).", "ωB97X-D3(BJ) saddle search and vibrations, and single points in four functionals, in PySCF (28 atoms): 10,306 s on 16 vCPUs (AMD EPYC)."]}